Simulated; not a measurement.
{"formula": "Au2ZrTe3", "space_group": "C2/m", "property": "band gap", "method": {"name": "HSE06, without phonons or spin–orbit coupling, but for the values that name the coupling", "program": "dft"}, "notes": ["The change that spin–orbit coupling makes to the gap is from HSE06 made self-consistent with it.", "In our tests on 16 gaps under 4 eV, HSE06 with the coupling was 0.2 eV narrower than measured on average, and it can be 1 eV narrower in an ionic crystal.", "Coordinates of k are in the reciprocal axes of the conventional cell."], "values": {"band_gap_eV": 0.73, "gap_type": "direct", "valence_top_at": "zone-boundary point k = (1, 0, 0)", "conduction_bottom_at": "zone-boundary point k = (1, 0, 0)", "least_direct_gap_eV": 0.73, "band_gap_with_spin_orbit_eV": 0.6, "gap_type_with_spin_orbit": "indirect", "least_direct_gap_with_spin_orbit_eV": 0.73}, "structure": {"cell": {"a": 20.698, "b": 4.2, "c": 7.523, "beta": 96.21}, "sites": [["Au", "4i", 0.0491, 0, 0.1515], ["Au", "4i", 0.296, 0, 0.5453], ["Zr", "4i", 0.354, 0, 0.9363], ["Te", "4i", 0.0923, 0, 0.8212], ["Te", "4i", 0.246, 0, 0.1948], ["Te", "4i", 0.4244, 0, 0.6238]], "relaxed_in": "r²SCAN+rVV10", "starting_structure": "a guess, made by putting other elements into another crystal's structure, and relaxing or resizing it with learned potentials"}, "ground_state": {"method": "r²SCAN+rVV10", "program": "dft", "energy_above_hull_meV_per_atom": 26, "band_gap_eV": 0.36, "band_gap_with_spin_orbit_eV": 0.33, "magnetic_order": "none"}, "notes_on_the_results": {"notes": ["The conduction bands are as low at the zone-boundary point k = (0, 0, 0.5), to within 0.01 eV.", "The coupling changes the ground state's gap by at most a third, and on average narrows its direct gaps by under a third of the least one, so the bands are taken not to be inverted by it."], "on_the_method": {"known_error": "In our tests on 27 semiconductors to which it gave under 1 eV, HSE06 missed the measured gap by 0.2 eV on average."}}, "run_times": {"this_property": ["HSE06 single point with band energies, 3 runs (12 atoms): from 39 s (15 k-points, bands at 9 k-points) to 74 s (64 k-points, bands at 7 k-points) on 16 vCPUs (AMD EPYC), summing to 2.8 min.", "HSE06+SOC single point with band energies (12 atoms, 36 k-points, bands at 1 k-point): 4.0 min on 32 vCPUs (AMD EPYC).", "Together these used 2.8 vCPU-hours."]}}